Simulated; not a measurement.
{"series": "A film of ZrO₂, 8 cation planes thick, at the polar bulk's lattice, between Ti-ended TiN(111) electrodes", "what_changes": "the film's phase, on a face of the fluorite's cube", "about": "These values are gathered from the members' own records, and the series may have further members that aren't given here. A pair of members is compared in the methods that have both. The methods disagree on it if two put it in opposite orders, each by more than any stated margin, and it's otherwise too close to tell if one is within that margin. Signs are counted likewise. A percentage is null where the mean size is within the margin. Agreement between methods doesn't show that they're right.", "quantities": [{"quantity": "the mean of the two faces' electron barriers, with HSE06's band edges, in eV", "methods_and_checks": ["Each is a shorted, periodic stack at 0 K, relaxed in r²SCAN+rVV10 in VASP from one domain, with interfaces that the learned potential PET-MAD proposed. The other methods are single points on that structure. The electrodes are strained onto the film, by amounts and in cells that can differ between members. An alloy is one ordered arrangement. A stack with an electrode of pure Fe, Co or Ni has collinear spin, and any other has no spin, even if it's magnetic. A barrier is the distance from the Fermi level to the film's band edge, extrapolated to its outermost cations along the straight line of the electrostatic potential at its middle's atoms, whose slope is the field. In a polar (001) fluorite that line is fitted with a tail from each face, which falls to 31% a plane, so its field is the one that the middle would have without the faces' distortions. The values with HSE06's edges are r²SCAN+rVV10's, moved by HSE06's shift of the edge in the film's bulk, so for one bulk their changes are r²SCAN+rVV10's own. These ideal interfaces miss our marks against measured ones, which are rough, oxidised and full of defects. Our 52 barriers with HSE06's edges are a mean of 0.6 eV (28%) off, counting three that we couldn't calculate as wholly wrong, and their changes between electrodes 0.47 eV (94%), with 71% of signs right. In GaN the Fermi level always came out too near the valence band, by up to 1.2 eV. In our own tests, HSE06 in the whole stack differed from its edges alone by a mean of 0.15 eV, and by up to 0.7 (25%). An electrode twice as thick moved two stacks' barriers by up to 0.07 eV (3%), and Quantum ESPRESSO matched VASP's PBEsol barriers to a mean of 0.01 eV (under 1%). Faces of nearly the same energy can have very different barriers, and the search can miss a lower one. Between HfO₂, Hf₀.₅Zr₀.₅O₂ and ZrO₂ on one electrode, beyond the usual shift between those films, 30% of the barriers differed by over 0.25 eV (14% of their mean), and the worst by 2.5 eV, which can reverse the change on switching. So such a difference may come from the face that was found, and not from the film or electrode."], "members": [{"member": "monoclinic (P2₁/c)", "note": "The film is reconstructed at a face, which can move a barrier by several tenths of an eV. It has doubts on spin, carriers that may spill into the film in r²SCAN+rVV10 and a barrier that electrons in the film probably pin.", "HSE06's edges on r²SCAN+rVV10's line-up": 0.83}, {"member": "polar (Pca2₁)", "note": "The film is reconstructed at a face, which can move a barrier by several tenths of an eV. It has doubts on spin, carriers that may spill into the film in r²SCAN+rVV10 and a barrier that electrons in the film probably pin.", "HSE06's edges on r²SCAN+rVV10's line-up": 0.95}, {"member": "tetragonal (P4₂/nmc)", "note": "It has doubts on spin, carriers that may spill into the film in r²SCAN+rVV10 and a barrier that electrons in the film probably pin.", "HSE06's edges on r²SCAN+rVV10's line-up": 0.72}]}, {"quantity": "the mean of the two faces' electron barriers, in eV", "methods_and_checks": ["Each is a shorted, periodic stack at 0 K, relaxed in r²SCAN+rVV10 in VASP from one domain, with interfaces that the learned potential PET-MAD proposed. The other methods are single points on that structure. The electrodes are strained onto the film, by amounts and in cells that can differ between members. An alloy is one ordered arrangement. A stack with an electrode of pure Fe, Co or Ni has collinear spin, and any other has no spin, even if it's magnetic. A barrier is the distance from the Fermi level to the film's band edge, extrapolated to its outermost cations along the straight line of the electrostatic potential at its middle's atoms, whose slope is the field. In a polar (001) fluorite that line is fitted with a tail from each face, which falls to 31% a plane, so its field is the one that the middle would have without the faces' distortions. These ideal interfaces miss our marks against measured ones, which are rough, oxidised and full of defects. Our 52 barriers with HSE06's edges are a mean of 0.6 eV (28%) off, counting three that we couldn't calculate as wholly wrong, and their changes between electrodes 0.47 eV (94%), with 71% of signs right. In GaN the Fermi level always came out too near the valence band, by up to 1.2 eV. In our own tests, HSE06 in the whole stack differed from its edges alone by a mean of 0.15 eV, and by up to 0.7 (25%). An electrode twice as thick moved two stacks' barriers by up to 0.07 eV (3%), and Quantum ESPRESSO matched VASP's PBEsol barriers to a mean of 0.01 eV (under 1%). Faces of nearly the same energy can have very different barriers, and the search can miss a lower one. Between HfO₂, Hf₀.₅Zr₀.₅O₂ and ZrO₂ on one electrode, beyond the usual shift between those films, 30% of the barriers differed by over 0.25 eV (14% of their mean), and the worst by 2.5 eV, which can reverse the change on switching. So such a difference may come from the face that was found, and not from the film or electrode."], "members": [{"member": "monoclinic (P2₁/c)", "note": "The film is reconstructed at a face, which can move a barrier by several tenths of an eV. It has doubts on spin, carriers that may spill into the film in r²SCAN+rVV10 and a barrier that electrons in the film probably pin.", "r²SCAN+rVV10": 0.44, "PBEsol": 0.32, "LDA": 0.3, "RPBE": 0.38, "TASK": 0.63}, {"member": "polar (Pca2₁)", "note": "The film is reconstructed at a face, which can move a barrier by several tenths of an eV. It has doubts on spin, carriers that may spill into the film in r²SCAN+rVV10 and a barrier that electrons in the film probably pin.", "r²SCAN+rVV10": 0.55, "PBEsol": 0.48, "LDA": 0.47, "RPBE": 0.48, "TASK": 0.59}, {"member": "tetragonal (P4₂/nmc)", "note": "It has doubts on spin, carriers that may spill into the film in r²SCAN+rVV10 and a barrier that electrons in the film probably pin.", "r²SCAN+rVV10": 0.29, "PBEsol": 0.19, "LDA": 0.17, "RPBE": 0.2, "TASK": 0.37}], "agreement": {"margin": 0.05, "all methods": {"on_each_member's_sign": {"agree": 3, "disagree": 0}, "on_each_pair's_order": {"agree": 2, "disagree": 0, "too_close_to_tell": 1}}, "PBEsol against r²SCAN+rVV10": {"on_each_member's_sign": {"agree": 3, "disagree": 0}, "on_each_pair's_order": {"agree": 3, "disagree": 0}, "mean_difference": -0.0967, "mean_absolute_difference_as_percent_of_the_mean_size": 22.7, "mean_absolute_difference_in_changes_between_members_as_percent_of_their_mean_size": 19.2}, "LDA against r²SCAN+rVV10": {"on_each_member's_sign": {"agree": 3, "disagree": 0}, "on_each_pair's_order": {"agree": 3, "disagree": 0}, "mean_difference": -0.113, "mean_absolute_difference_as_percent_of_the_mean_size": 26.6, "mean_absolute_difference_in_changes_between_members_as_percent_of_their_mean_size": 23.1}, "RPBE against r²SCAN+rVV10": {"on_each_member's_sign": {"agree": 3, "disagree": 0}, "on_each_pair's_order": {"agree": 3, "disagree": 0}, "mean_difference": -0.0733, "mean_absolute_difference_as_percent_of_the_mean_size": 17.2, "mean_absolute_difference_in_changes_between_members_as_percent_of_their_mean_size": 11.5}, "TASK against r²SCAN+rVV10": {"on_each_member's_sign": {"agree": 3, "disagree": 0}, "on_each_pair's_order": {"agree": 2, "disagree": 0, "too_close_to_tell": 1}, "mean_difference": 0.103, "mean_absolute_difference_as_percent_of_the_mean_size": 24.2, "mean_absolute_difference_in_changes_between_members_as_percent_of_their_mean_size": 57.7}}}, {"quantity": "the energy over the polar capacitor's, in meV per formula unit", "methods_and_checks": ["Each is a shorted, periodic stack at 0 K, relaxed in r²SCAN+rVV10 in VASP from one domain, with interfaces that the learned potential PET-MAD proposed. The other methods are single points on that structure. The electrodes are strained onto the film, by amounts and in cells that can differ between members. An alloy is one ordered arrangement. A stack with an electrode of pure Fe, Co or Ni has collinear spin, and any other has no spin, even if it's magnetic. These energies have no measured values to be checked against. Faces of nearly the same energy can have very different barriers, and the search can miss a lower one. Between HfO₂, Hf₀.₅Zr₀.₅O₂ and ZrO₂ on one electrode, beyond the usual shift between those films, 30% of the barriers differed by over 0.25 eV (14% of their mean), and the worst by 2.5 eV, which can reverse the change on switching. So such a difference may come from the face that was found, and not from the film or electrode."], "members": [{"member": "monoclinic (P2₁/c)", "note": "The film is reconstructed at a face, which can move a barrier by several tenths of an eV. It has doubts on spin, carriers that may spill into the film in r²SCAN+rVV10 and a barrier that electrons in the film probably pin.", "r²SCAN+rVV10": 0.12, "PBEsol": -16.19, "LDA": 2.73, "RPBE": -67.53}, {"member": "tetragonal (P4₂/nmc)", "note": "It has doubts on spin, carriers that may spill into the film in r²SCAN+rVV10 and a barrier that electrons in the film probably pin.", "r²SCAN+rVV10": -2.45, "PBEsol": 4.35, "LDA": 2.81, "RPBE": 8.13}], "agreement": {"margin": 3.0, "all methods": {"on_each_member's_sign": {"agree": 0, "disagree": 0, "too_close_to_tell": 2}, "on_each_pair's_order": {"agree": 0, "disagree": 0, "too_close_to_tell": 1}}, "PBEsol against r²SCAN+rVV10": {"on_each_member's_sign": {"agree": 0, "disagree": 0, "too_close_to_tell": 2}, "on_each_pair's_order": {"agree": 0, "disagree": 0, "too_close_to_tell": 1}, "mean_difference": -4.76, "mean_absolute_difference_as_percent_of_the_mean_size": null, "mean_absolute_difference_in_changes_between_members_as_percent_of_their_mean_size": null}, "LDA against r²SCAN+rVV10": {"on_each_member's_sign": {"agree": 0, "disagree": 0, "too_close_to_tell": 2}, "on_each_pair's_order": {"agree": 0, "disagree": 0, "too_close_to_tell": 1}, "mean_difference": 3.93, "mean_absolute_difference_as_percent_of_the_mean_size": null, "mean_absolute_difference_in_changes_between_members_as_percent_of_their_mean_size": null}, "RPBE against r²SCAN+rVV10": {"on_each_member's_sign": {"agree": 0, "disagree": 0, "too_close_to_tell": 2}, "on_each_pair's_order": {"agree": 0, "disagree": 0, "too_close_to_tell": 1}, "mean_difference": -28.5, "mean_absolute_difference_as_percent_of_the_mean_size": null, "mean_absolute_difference_in_changes_between_members_as_percent_of_their_mean_size": null}}}]}